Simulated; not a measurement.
{"formula": "Ir3Ga2B", "space_group": "Pmm2", "property": "Bader charges", "method": {"name": "r²SCAN, with Bader's analysis of the density", "program": "our DFT code", "known_error": "In our tests on over 100 crystals, our DFT code's and VASP's mean charges of an element differed by 0.01 e in the median, and by about 0.3 e at most, in perchlorates, where our DFT code's match a calculation with all the electrons."}, "notes": ["Sites are numbered by element in the order of the structure's list, and are given only where an element's atoms differ by 0.05 e or more.", "A Bader charge is not an oxidation state: in a salt it's usually smaller, and in an alloy it also counts how the atoms share the space.", "Our own script averages the atoms' charges, and gives any maximum of the density on a bond between two like atoms of a non-metal or metalloid to those atoms.", "Electrons between the atoms, as in an electride, count as an atom's unless the density has a maximum there.", "The values leave out spin–orbit coupling."], "structure": {"cell": {"a": 2.831, "b": 2.914, "c": 9.604}, "sites": [["Ir", "1a", 0, 0, 0], ["Ir", "1a", 0, 0, 0.3372], ["Ir", "1b", 0, 0.5, 0.6012], ["Ga", "1d", 0.5, 0.5, 0.1721], ["Ga", "1d", 0.5, 0.5, 0.8278], ["B", "1c", 0.5, 0, 0.5096]], "relaxed_in": "r²SCAN", "starting_structure": "a guess, made by putting other elements into another crystal's structure, and relaxing or resizing it with learned potentials"}, "values": {"mean_charges_e": {"Ir": -0.63, "Ga": 0.81, "B": 0.26}, "charges_of_unlike_sites_e": {"Ir1": -0.91, "Ir2": -0.52, "Ir3": -0.45, "Ga1": 0.84, "Ga2": 0.78}, "mean_basin_volumes_Å3": {"Ir": 17.2, "Ga": 10.5, "B": 6.4}}, "ground_state": {"method": "r²SCAN", "program": "our DFT code", "energy_above_hull_meV_per_atom": 18, "magnetic_order": "none"}, "run_times": {"this_property": ["Our DFT code, r²SCAN single point with Bader charges (6 atoms, 1,144 k-points): 27 s on 4 vCPUs (AMD EPYC)."]}}